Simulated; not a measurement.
{"property": "energy of slip along a plane", "host": "Si", "host_structure": "hexagonal-diamond", "slip": "slip by 1/3[1 -1 0 0] on (0 0 0 1), in the glide set", "series": ["The slip by 1/3[1 -1 0 0] on (0 0 0 1), in the glide set in hexagonal-diamond crystals", "Slip in hexagonal-diamond Si"], "definition": "It's the generalised stacking-fault energy: the excess over the perfect crystal, for each unit of area, as the crystal above a plane slips on that below. Its highest value is the unstable fault energy, and isn't a dislocation's Peierls barrier. On the straight path the atoms and the cell relax only along the normal. No atom relaxes along the vector, and the plane keeps its smallest cell, so a lower route may exist. Where the plane has unlike gaps between its layers of atoms, the curve is for one of them, which the structure shows.", "method": "r²SCAN, with plane waves and PAW, in a leaning periodic cell of 12 atoms with no vacuum, and one slip plane in its 19 Å. The learned potential PET-MAD mapped 99 shifts, up to 0.8 Å to either side of the straight path. It found no route over 4% lower, and r²SCAN's top fell by under 2% when it was shaken and freed sideways. The plane waves faded out smoothly about a cutoff of 300 eV, with Gaussian smearing of 0.05 eV, and energies are taken to zero width. It was relaxed on 7×7×2 k-points, and its energy is on 12×12×3. The DFT code's search for lower electronic states ran on each final structure, and included magnetic ones. HSE06, PBEsol and LDA repeated the highest points and the end as single points on r²SCAN's structures, at 300, 300 and 300 eV. The structures were scaled by 0.998 for PBEsol and 0.992 for LDA, which brings the pure host to that functional's own volume. HSE06 took the coarser mesh, and its energies add r²SCAN's change from that to the finer one. There is no spin–orbit coupling, and no vibration or temperature. Neighbours are listed out to 2.87 Å, or to 1.22 times the nearest one's distance if that is more.", "known_errors": "The energy of slip hasn't been checked against measurements. Cells half as long again moved six curves' tops by 0.3% on average. A search on a wider grid, with about four times the points, found no lower unbroken path for any of 20 curves drawn at random.", "geometry_r2SCAN": {"vector_in_the_printed_cells_ang": [0.0, 2.212, 0.0], "its_length_ang": 2.212, "gap_between_the_atomic_planes_ang": 0.8}, "straight_path": {"highest_energy_mJ_per_m2": {"r2SCAN": 1886, "HSE06": 1973, "PBEsol": 1741, "LDA": 1764}, "agreement": "The methods agree on the sign. They span 232, or 13% of their mean size.", "its_share_of_the_vector": 0.5, "steepest_slope_r2SCAN_GPa": 28.59, "curve_r2SCAN": {"share_of_the_vector": [0.1, 0.2, 0.3, 0.4, 0.5, 0.6, 0.7, 0.8, 0.9, 1.0], "energy_mJ_per_m2": [314, 927, 1459, 1780, 1886, 1766, 1422, 877, 244, -75.2], "restoring_stress_GPa": [25.06, 27.37, 20.0, 9.7, -0.36, -10.34, -20.76, -28.14, -25.49, 0.0], "expansion_along_the_normal_ang": [0.03, 0.08, 0.13, 0.18, 0.19, 0.16, 0.11, 0.05, -0.02, -0.05], "gap_on_the_mesh_eV": [0.1, 0.0, 0.0, 0.0, 0.0, 0.0, 0.0, 0.0, 0.29, 0.72], "shortest_distance_across_the_plane_ang": ["Si–Si 2.27", "Si–Si 2.24", "Si–Si 2.23", "Si–Si 2.22", "Si–Si 2.22", "Si–Si 2.22", "Si–Si 2.23", "Si–Si 2.23", "Si–Si 2.27", "Si–Si 2.35"]}, "at_the_highest_point_r2SCAN": {"on_the_coarser_mesh_mJ_per_m2": 1888, "nearest_inequivalent_atoms": [{"element": "Si", "height_ang": -3.67, "neighbours_ang": "3 Si at 2.347, 1 Si at 2.373"}, {"element": "Si", "height_ang": -2.89, "neighbours_ang": "1 Si at 2.323, 3 Si at 2.347"}, {"element": "Si", "height_ang": -0.56, "neighbours_ang": "2 Si at 2.224, 1 Si at 2.323"}], "cell_ang": [[3.832, 0.0, 0.0], [1.916, 3.319, 0.0], [0.0, 1.106, 19.22]], "atoms_ang": ["Si 1.916 1.106 0.268", "Si 1.916 1.106 2.640", "Si 3.832 2.213 3.423", "Si 3.832 2.213 5.746", "Si 1.916 2.213 6.875", "Si 1.916 2.213 9.198", "Si 3.832 3.319 9.980", "Si 3.832 3.319 12.353", "Si 1.916 2.213 13.150", "Si 1.916 2.213 15.522", "Si 3.832 3.319 16.319", "Si 3.832 3.319 18.691"]}}, "energy_at_the_straight_path's_end_mJ_per_m2": {"r2SCAN": -75.2, "HSE06": -70.8, "PBEsol": -60.6, "LDA": -63.7}, "perfect_crystal_r2SCAN": {"space_group": "P6_3/mmc (194)", "unstrained_cell_to_which_the_indices_refer": {"a_ang": 3.832, "b_ang": 3.832, "c_ang": 6.342, "alpha": 90.0, "beta": 90.0, "gamma": 120.0}, "bulk_modulus_at_fixed_shape_and_sites_GPa": 97, "unstrained_gap_eV": 0.61, "atoms": [{"element": "Si", "neighbours_ang": "3 Si at 2.353, 1 Si at 2.371", "bader_charge_e": 0.0}]}, "run_times": ["r²SCAN relaxation of the perfect crystal, in the DFT code (4 atoms): 8 s on 8 vCPUs (AMD EPYC).", "a search of paths of slip on the learned potential PET-MAD (8 atoms): 18 s on 16 vCPUs (AMD EPYC).", "r²SCAN single points of the perfect crystal, in the DFT code (12 atoms): 15 s on 8 vCPUs (AMD EPYC 9755).", "r²SCAN relaxations and single points along a slip, in the DFT code, 2 runs (12 atoms): 56 to 248 s each on 16 vCPUs (AMD EPYC 9755).", "HSE06 single points on r²SCAN's structures, in the DFT code (12 atoms): 177 s on 16 vCPUs (AMD EPYC 9755).", "PBEsol search for the perfect crystal's volume, in the DFT code (4 atoms): 22 s on 8 vCPUs (Intel Xeon).", "PBEsol single points on r²SCAN's structures, in the DFT code (12 atoms): 25 s on 16 vCPUs (AMD EPYC 9755).", "LDA search for the perfect crystal's volume, in the DFT code (4 atoms): 8 s on 8 vCPUs (Intel Xeon).", "LDA single points on r²SCAN's structures, in the DFT code (12 atoms): 21 s on 16 vCPUs (Intel Xeon 6975P-C)."]}